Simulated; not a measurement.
{"material": "amorphous Si₈₂Al₁₁Ti₇ oxide", "family": "silicate, aluminate and oxynitride glasses", "design": {"Al": 11, "Mg": 0, "Sr": 0, "La": 0, "Y": 0, "Sc": 0, "Ta": 0, "Ti": 7, "nitrogen": 0}, "nominal_atomic_percent": {"Si": 27.84, "Al": 3.73, "Ti": 2.38, "O": 66.04}, "method": "One small cell of this glass, which a learned potential quenched from the melt. r²SCAN in the DFT code relaxed the atoms without spin, in a cell whose volume the potential had set, and HSE06 was run on the result. A gap lies between a cell's highest filled and lowest empty levels at Γ, so tail and defect states count. The formation energy is from the elements' crystals and O₂ and N₂ molecules, with no correction. The quench is many orders of magnitude faster than any real melt's, and the glass has no hydrogen or pores, so a deposited film may be denser or lighter. This composition may crystallise or unmix when it is really melted.", "check_against_measurements": "None of these values has been checked against measurements.", "atoms_in_the_cell": {"Al": 2, "O": 53, "Si": 23, "Ti": 2}, "shows_crystalline_order": false, "formation_energy_ev_per_atom": -2.935, "r2scan_gap_ev": 4.143, "hse06_gap_ev": 5.536, "relaxation": {"converged": true, "steps": 8, "energy_change_ev": -0.074, "largest_force_left_ev_per_angstrom": 0.03}, "structure_from_the_learned_potential": {"cubic_cell_side_angstrom": 10.69, "positions_angstrom": {"Al": [[4.636, 7.649, 2.153], [5.781, 5.434, 8.776]], "O": [[7.514, 8.749, 7.82], [7.786, 6.473, 6.402], [8.009, 1.425, 5.15], [10.255, 6.578, 0.302], [1.621, 6.689, 4.014], [5.702, 8.629, 9.802], [3.275, 2.889, 0.602], [7.016, 4.065, 1.486], [0.938, 9.57, 10.568], [6.262, 8.463, 5.537], [4.055, 9.502, 7.951], [3.003, 0.319, 1.276], [3.523, 1.171, 6.871], [5.118, 8.867, 3.219], [8.161, 1.826, 7.885], [5.961, 2.132, 6.493], [1.011, 9.428, 2.847], [4.176, 4.866, 8.53], [8.209, 3.797, 6.167], [9.378, 8.7, 1.857], [5.471, 6.189, 2.2], [4.945, 0.044, 5.062], [3.334, 5.462, 0.275], [10.283, 2.436, 4.606], [1.284, 1.481, 10.348], [1.548, 5.184, 8.989], [1.275, 4.559, 1.337], [3.343, 7.264, 9.136], [4.146, 2.59, 4.689], [9.835, 0.459, 9.291], [9.804, 5.417, 7.781], [7.293, 10.675, 9.583], [9.548, 4.03, 0.877], [3.67, 8.299, 5.347], [10.169, 5.852, 2.668], [9.548, 10.629, 3.716], [3.569, 4.313, 2.7], [1.51, 6.366, 6.743], [6.059, 5.853, 10.392], [8.364, 8.309, 10.203], [1.774, 3.659, 4.375], [5.532, 7.121, 7.743], [7.244, 4.773, 8.27], [8.142, 2.15, 10.604], [3.76, 5.238, 5.158], [10.033, 7.938, 4.284], [0.782, 3.748, 6.78], [3.718, 0.95, 9.501], [1.616, 10.626, 8.254], [3.185, 8.074, 1.36], [8.576, 2.164, 2.57], [10.342, 5.183, 5.021], [7.879, 6.59, 1.425]], "Si": [[0.686, 0.159, 9.589], [8.372, 1.168, 9.344], [0.716, 5.185, 7.589], [2.858, 1.436, 0.109], [3.221, 0.223, 8.127], [7.575, 2.307, 6.449], [3.358, 3.93, 4.25], [8.328, 5.103, 7.151], [2.86, 4.3, 1.266], [7.237, 9.095, 9.393], [3.062, 5.649, 9.385], [6.589, 5.632, 1.184], [10.129, 9.199, 3.207], [4.664, 1.488, 5.757], [8.997, 7.541, 0.78], [6.845, 7.7, 6.803], [0.006, 6.453, 4.044], [4.98, 9.14, 4.783], [10.526, 5.242, 1.233], [8.296, 3.082, 1.236], [9.113, 1.494, 3.965], [4.577, 8.184, 8.713], [0.397, 3.712, 5.187]], "Ti": [[2.044, 9.451, 1.353], [2.729, 6.724, 5.429]]}}, "structure_relaxed_by_dft": {"cubic_cell_side_angstrom": 10.69, "positions_angstrom": {"Al": [[4.622, 7.676, 2.147], [5.766, 5.396, 8.766]], "O": [[7.523, 8.732, 7.836], [7.78, 6.462, 6.389], [8.027, 1.401, 5.168], [10.253, 6.553, 0.287], [1.647, 6.722, 4.056], [5.704, 8.63, 9.796], [3.298, 2.89, 0.565], [6.974, 4.045, 1.458], [0.968, 9.61, 10.571], [6.293, 8.499, 5.543], [4.055, 9.504, 7.955], [2.96, 0.346, 1.306], [3.549, 1.198, 6.902], [5.081, 8.878, 3.246], [8.136, 1.817, 7.897], [5.973, 2.166, 6.464], [1.01, 9.412, 2.848], [4.151, 4.857, 8.502], [8.239, 3.784, 6.174], [9.386, 8.671, 1.865], [5.478, 6.226, 2.178], [4.955, 0.05, 5.086], [3.311, 5.456, 0.255], [10.271, 2.463, 4.565], [1.29, 1.511, 10.319], [1.532, 5.166, 8.982], [1.26, 4.503, 1.333], [3.345, 7.264, 9.129], [4.121, 2.584, 4.693], [9.838, 0.453, 9.281], [9.793, 5.436, 7.775], [7.3, 10.662, 9.599], [9.518, 4.041, 0.937], [3.702, 8.286, 5.409], [10.238, 5.919, 2.662], [9.554, 10.636, 3.686], [3.567, 4.292, 2.684], [1.525, 6.342, 6.761], [6.046, 5.844, 10.375], [8.364, 8.296, 10.226], [1.76, 3.692, 4.371], [5.535, 7.115, 7.732], [7.241, 4.753, 8.26], [8.163, 2.151, 10.605], [3.767, 5.237, 5.133], [10.038, 7.956, 4.305], [0.747, 3.735, 6.777], [3.716, 0.907, 9.527], [1.619, 10.642, 8.238], [3.204, 8.11, 1.315], [8.532, 2.157, 2.581], [10.356, 5.214, 5.027], [7.898, 6.538, 1.417]], "Si": [[0.696, 0.185, 9.575], [8.374, 1.155, 9.352], [0.699, 5.175, 7.577], [2.847, 1.438, 0.109], [3.226, 0.221, 8.137], [7.59, 2.3, 6.449], [3.345, 3.929, 4.241], [8.322, 5.101, 7.147], [2.849, 4.28, 1.246], [7.243, 9.078, 9.403], [3.05, 5.649, 9.362], [6.582, 5.62, 1.167], [10.134, 9.195, 3.206], [4.668, 1.496, 5.765], [9.007, 7.516, 0.79], [6.849, 7.702, 6.8], [0.028, 6.484, 4.064], [4.978, 9.14, 4.816], [10.529, 5.239, 1.239], [8.271, 3.078, 1.247], [9.105, 1.493, 3.96], [4.586, 8.179, 8.7], [0.378, 3.724, 5.18]], "Ti": [[2.042, 9.468, 1.361], [2.754, 6.712, 5.467]]}}, "run_times": ["a learned potential's quench at 7 K/ps in LAMMPS, 4 melts to a run, 4 runs (398 to 400 atoms): 2,998 to 4,522 s each on 4 vCPUs (AMD EPYC, Intel Xeon).", "a learned potential's quench of 6 small cells in LAMMPS (80 atoms): 179 s on 4 vCPUs (AMD EPYC).", "r²SCAN relaxation, 6 runs (80 to 82 atoms): 19 to 108 s each on 16 vCPUs (AMD EPYC, Intel Xeon).", "r²SCAN single point, 6 runs (80 to 82 atoms): 6 to 14 s each on 16 vCPUs (AMD EPYC, Intel Xeon).", "HSE06 single point, 6 runs (80 to 82 atoms): 23 to 38 s each on 16 vCPUs (Intel Xeon)."]}